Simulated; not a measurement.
{"film": "amorphous In–Ga–Mg oxide (In:Ga:Mg = 1:1:1)", "defect": "one H in an oxygen vacancy", "series": "Single H atoms in oxygen vacancies in amorphous In–Ga–Mg oxide (In:Ga:Mg = 1:1:1), from site to site", "method": "Plane-wave PAW DFT in our DFT code, at the one k-point (¼, ¼, ¼) and at the film's own fixed lattice. r²SCAN found the structures, with the middle of a smooth cutoff at 330 eV in the searches and then at 540 eV. HSE06, DD-PBE0 and HISS are single points at those structures, at 510 eV. DD-PBE0 has 1/ε∞ = 0.3 of exact exchange, by the film's calculated ε∞, and HISS is a double range-separated hybrid. An even number of electrons was relaxed without spin, and then tested for a lower magnetic state in r²SCAN, but in the hybrids only at saddles with a narrow gap. \"HSE06, relaxed\" is no single point, but has each structure converged again in HSE06. At each charge DFT relaxed starting structures about the site, and for a full shell that stayed there a learned potential proposed more. The lowest form at the site was taken, which needn't be the lowest in the cell. Where hops were searched, it then settled, step by step, into any lower minimum that it reaches with its electrons kept, either over less than 0.2 eV or, if that minimum is no hop away, by a way no higher than its lowest hop. Values are for the settled form unless they say otherwise. Only forms with the H on metal were searched, and a hydroxyl beside trapped electrons may lie lower, as one did by 1.1 eV in r²SCAN in a cell of amorphous SnO₂. Further electrons count as the defect's if a metal within 4.2 Å of the H has a good share of them, so their trap may be a new bond beside it. Some starts at −1 moved metals, an O or the H by 1 to 3 Å to make room for one, and how fast such a form arises is unknown. The learned potential followed up only the first round of those starts, and only where that gave a new or lower form. A hop moves an O or H by over 1.5 Å to another site, or changes what an H is bonded to. It keeps any trapped electrons at every minimum and saddle on its way, and in r²SCAN has a barrier back of at least 0.15 eV. Its barrier is r²SCAN's highest saddle over the start, with no zero-point energy or correction for images. Where it has several, those within 0.1 eV of that one were tested too, and some lower ones, as where its prefactor is large. Its rate adds the waiting time over any of them that lengthens the wait by a quarter or more in some method. An untested one may still be the slowest. A rate is along that one way, and counts no time in any minimum but the start. A hop's end may fall further. A single hop may be undone, so these aren't the activation energies of diffusion. Climbing-image nudged elastic bands (NEBs) ran towards the likeliest neighbouring minima. A saddle was sought at each hump, and any that converged was relaxed down both sides, until saddles, or NEBs with no hump, joined the two ends, or a few rounds had run. The lowest hops found are given, with each sort of end in turn. Rates are from harmonic transition-state theory with quantum modes and no thermal expansion, times Skodje and Truhlar's tunnelling factor for a parabolic barrier. A prefactor is one saddle's rate divided by exp(−barrier/kT), so it includes the zero-point energy, which the barrier leaves out. Every method's rate has r²SCAN's prefactor, in which any other mode within 15 cm⁻¹ of zero counts as 15. The modes are the whole cell's, at the lower cutoff. Structures and charges are r²SCAN's. A metal counts as bonded to O and to H within 2.65 and 2.45 Å for In, 2.35 and 2.2 Å for Ga and 2.65 and 2.45 Å for Mg. A bond to O is broken or made if it passes that by 0.15 Å on both sides. Coordinates are in Å from the O, the vacant site, the H or the middle of two H.", "film's_making": "The film is modelled by 6 cubic and periodic cells of 154 atoms, with no surface and no hydrogen of their own. They're fully oxidised (In at +3, Ga at +3, Mg at +2), so no cation dopes them, and they have no carriers. A learned potential cooled each from a melt, at 30 K/ps from 1,900 to 700 K, at no pressure. Its cations began mixed at random, and cells so small can't show whether they would separate. r²SCAN relaxed the cells to zero pressure, though a cube keeps a shear stress, mostly of 1 to 2 GPa, and aged them: it put a vacancy (neutral, and +2) or a proton at each O, or a hydride beside each metal atom, relaxed, undid that and relaxed again, and kept forms that were over 0.04 eV lower with no O–O or metal–metal bond. A wider search can still find lower ones. A sputtered or ALD film isn't made so, and its structure may differ.", "known_errors": "A random sample of defects was repeated, across some tens of amorphous oxides of In or Sn with various other cations. At the same structures, 55 r²SCAN barriers differed in VASP by 0.04 eV (root mean square; 5% of their mean). Against the RPA at the same structures, 227 barriers differed by 14% of their mean in r²SCAN, 8% in HSE06, 7% in DD-PBE0 and 18% in HISS (root mean squares). On average r²SCAN's were 7% lower, and HISS's 7% higher. The following tests are of the same methods in amorphous In–Ga–Zn oxides, and not in this film. At 34 sites r²SCAN's search was repeated with twice the effort and another seed. Of their 50 lowest barriers, 37 stayed within 0.05 eV. The rest moved by a median of 24%, and three several-fold, mostly as the defect began in another form. At the full cutoff and with opposite finite differences, 12 hops' r²SCAN prefactors moved by 0.08 of a decade (root mean square; 20%), but the harmonic approximation itself wasn't tested. Converged again in cells eight times as large, in r²SCAN at the lower cutoff, 61 barriers moved by 0.10 eV (root mean square; 12% of their mean), and most where the defect rearranges the film widely. Nine more had saddles whose filled level lay over r²SCAN's conduction edge or within 0.3 eV of it, and at least four of those ionised. Even with their electrons kept at the defect, the nine fell by 25% on average (17% in HSE06 at those structures), and two by over 75%.", "lab_check": "Nothing that this method gives for defects in this film has been checked against measurements. Against six measured amorphous oxides with Sn or Mg, HSE06's gaps were on average 31% too narrow, and HISS's and DD-PBE0's 12 and 15% off (root mean squares). What follows is of the same method in oxides of In, Ga and Zn alone. We found no measured barrier or rate that is known to be this defect's, so these values are unchecked. Models of films' anneals and transistors' drift that were built on like calculations have missed their tests against measurements.", "cell": {"atoms": "In22 Ga22 Mg22 O88", "side_Å": 12.43, "film's_density_g/cm³": 5.2}, "site": "cell 1, site 132 (In2Mg), an O that was chosen at random, apart from its cell's others", "charges": [{"charge": "+1", "start": {"vacant_O_site_in_the_perfect_film": {"its_metals_(and_how_many_O_each_has)": "Mg at 2.07 Å (5 O), In at 2.07 Å (5 O), In at 2.12 Å (5 O)", "Bader_charge_e": -1.39, "electron's_potential_energy_over_the_mean_at_O_eV": 0.51}, "hydrogen_is": "H on metal", "hydrogen": [{"nearest_O_Å": 2.628, "its_metals": "In at 1.92 Å (4 O), Mg at 2.19 Å (4 O), In at 2.29 Å (5 O)", "Bader_charge_e": -0.56}]}, "search": "36 relaxations at neighbouring places, 26 NEBs and 29 saddles", "hops": [{"hop": "from H on metal to a hydroxyl", "saddles_on_the_way": 2, "H_moves_Å": [2.3], "film's_change": {"furthest_move": "In by 1.04 Å", "move_over_0.5_Å": "2 In and 3 O", "bonds_broken": "2 In–O and 1 Mg–O", "bonds_made": "1 In–O and 1 Ga–O"}, "saddle": {"its_unstable_mode_moves_most": "H", "hydrogen": [{"nearest_O_Å": 1.483, "its_metals": "In at 2.03 Å (4 O)", "Bader_charge_e": -0.04}], "atoms_within_3.5_Å_of_the_moving_H_xyz": "H 0.00 0.00 0.00; O 0.63 -0.25 -1.32; In -1.64 0.24 1.18; In -1.38 -0.12 -2.12; Mg 0.49 2.42 0.58; O 2.26 1.47 0.71; Mg 0.93 -2.35 1.50; O -2.69 1.07 -0.60; O -1.90 -2.01 -1.42; Ga 2.34 -0.18 -2.14; O -0.76 -3.04 0.90; Mg -0.17 -3.09 -1.04; Ga 2.34 0.56 2.27; O 2.45 -1.23 2.00; O -1.28 2.81 1.45; O 1.89 -2.90 -0.18", "imaginary_wavenumber_cm⁻¹": 1170}, "end": {"hydrogen_is": "a hydroxyl", "hydrogen": [{"nearest_O_Å": 0.995, "next_O_Å": 1.68, "between_those_O_Å": 2.67, "nearest_O's_metals": "Ga at 1.88 Å (4 O), In at 2.22 Å (4 O)", "Bader_charge_e": 0.62}], "trapped_electrons": {"of_the_highest_filled_level": "In with 4 O has 27% (and gains 0.90 e), In with 4 O has 10% (and gains 0.27 e)", "closest_of_those_metals": "In–In at 2.80 Å, against 3.16 in the perfect film"}}, "end_over_the_start_eV": {"r²SCAN": -0.25, "HSE06": -0.38, "DD-PBE0": -0.33, "HISS": -0.22, "HSE06, relaxed": -0.37}, "barrier_eV": {"r²SCAN": 1.1, "HSE06": 1.17, "DD-PBE0": 1.26, "HISS": 1.43, "HSE06, relaxed": 1.16}, "barrier's_range_across_methods": {"eV": 0.33, "percent_of_their_mean": 27}, "zero-point_change_eV": -0.12, "rates": {"100 °C": {"prefactor_THz": 20000.0, "log10_of_the_rate_per_second": {"r²SCAN": 1.4, "HSE06": 0.6, "DD-PBE0": -0.7, "HISS": -3.0, "HSE06, relaxed": 0.6}, "range_in_decades": 4.4, "H's_rate_over_D's": 3.0}, "250 °C": {"prefactor_THz": 7200.0, "log10_of_the_rate_per_second": {"r²SCAN": 5.2, "HSE06": 4.6, "DD-PBE0": 3.7, "HISS": 2.1, "HSE06, relaxed": 4.7}, "range_in_decades": 3.1, "H's_rate_over_D's": 2.0}, "400 °C": {"prefactor_THz": 4800.0, "log10_of_the_rate_per_second": {"r²SCAN": 7.4, "HSE06": 7.0, "DD-PBE0": 6.3, "HISS": 5.0, "HSE06, relaxed": 7.0}, "range_in_decades": 2.4, "H's_rate_over_D's": 1.7}}, "notes": ["Its prefactor is unusually large, as the modes are much softer at the saddle. The harmonic rate may be too high, or another of its saddles may limit it."]}, {"hop": "from H on metal to a hydroxyl", "saddles_on_the_way": 1, "H_moves_Å": [2.72], "film's_change": {"furthest_move": "O by 1.04 Å", "move_over_0.5_Å": "5 O and 1 In", "bonds_broken": "3 In–O, 1 Ga–O and 1 Mg–O", "bonds_made": "1 Ga–O and 1 Mg–O"}, "saddle": {"its_unstable_mode_moves_most": "H", "hydrogen": [{"nearest_O_Å": 1.408, "next_O_Å": 2.6, "between_those_O_Å": 2.9, "nearest_O's_metals": "Ga at 1.87 Å (4 O), In at 2.22 Å (5 O), Mg at 2.43 Å (5 O)", "its_metals": "In at 1.89 Å (4 O), Mg at 2.18 Å (5 O)", "Bader_charge_e": -0.04}], "atoms_within_3.5_Å_of_the_moving_H_xyz": "H 0.00 0.00 0.00; O 0.72 0.62 1.04; In -1.80 -0.21 -0.56; Mg 0.44 1.88 -1.01; Ga 2.34 0.02 0.34; O -2.11 0.18 1.50; In -0.42 -0.37 2.67; O 2.27 0.96 -1.22; O -1.40 2.37 -0.33; Mg 1.00 -2.86 -0.39; O -0.43 -2.34 1.99; Mg -1.44 2.10 1.76; O 2.56 -1.76 0.08", "imaginary_wavenumber_cm⁻¹": 1119}, "end": {"hydrogen_is": "a hydroxyl", "hydrogen": [{"nearest_O_Å": 0.993, "next_O_Å": 1.69, "between_those_O_Å": 2.64, "nearest_O's_metals": "Ga at 1.88 Å (4 O), Mg at 2.21 Å (5 O)", "Bader_charge_e": 0.6}], "trapped_electrons": {"of_the_highest_filled_level": "In with 4 O has 23% (and gains 0.79 e), In with 4 O has 13% (and gains 0.37 e)", "closest_of_those_metals": "In–In at 2.74 Å, against 3.16 in the perfect film"}}, "end_over_the_start_eV": {"r²SCAN": 0.39, "HSE06": 0.22, "DD-PBE0": 0.25, "HISS": 0.3, "HSE06, relaxed": 0.23}, "barrier_eV": {"r²SCAN": 1.4, "HSE06": 1.42, "DD-PBE0": 1.5, "HISS": 1.64, "HSE06, relaxed": 1.41}, "barrier's_range_across_methods": {"eV": 0.24, "percent_of_their_mean": 16}, "zero-point_change_eV": -0.05, "rates": {"100 °C": {"prefactor_THz": 440.0, "log10_of_the_rate_per_second": {"r²SCAN": -4.2, "HSE06": -4.5, "DD-PBE0": -5.6, "HISS": -7.5, "HSE06, relaxed": -4.3}, "range_in_decades": 3.3, "H's_rate_over_D's": 2.3}, "250 °C": {"prefactor_THz": 230.0, "log10_of_the_rate_per_second": {"r²SCAN": 0.9, "HSE06": 0.7, "DD-PBE0": -0.1, "HISS": -1.4, "HSE06, relaxed": 0.8}, "range_in_decades": 2.3, "H's_rate_over_D's": 1.7}, "400 °C": {"prefactor_THz": 190.0, "log10_of_the_rate_per_second": {"r²SCAN": 3.8, "HSE06": 3.7, "DD-PBE0": 3.1, "HISS": 2.0, "HSE06, relaxed": 3.7}, "range_in_decades": 1.8, "H's_rate_over_D's": 1.5}}}, {"hop": "H moves among the metals", "saddles_on_the_way": 1, "H_moves_Å": [4.13], "film's_change": {"furthest_move": "In by 0.63 Å", "move_over_0.5_Å": "1 In"}, "saddle": {"its_unstable_mode_moves_most": "H", "hydrogen": [{"nearest_O_Å": 2.265, "its_metals": "In at 1.77 Å (4 O), Mg at 1.90 Å (5 O)", "Bader_charge_e": -0.46}], "atoms_within_3.5_Å_of_the_moving_H_xyz": "H 0.00 0.00 0.00; In -1.24 1.26 -0.02; Mg -0.54 -1.74 0.55; O 0.87 2.09 0.00; O -2.38 -0.60 0.29; O 0.55 -2.11 -1.23; O 1.67 -1.52 1.43; Ga 2.37 1.19 -0.63; O 2.07 0.07 -2.02; In -0.69 -1.37 -2.81; O -1.02 -1.68 2.54; Mg 0.72 -1.09 3.11", "imaginary_wavenumber_cm⁻¹": 338}, "end": {"hydrogen_is": "H on metal", "hydrogen": [{"nearest_O_Å": 2.499, "its_metals": "In at 1.85 Å (5 O), In at 1.92 Å (4 O)", "Bader_charge_e": -0.46}]}, "end_over_the_start_eV": {"r²SCAN": 0.76, "HSE06": 0.76, "DD-PBE0": 0.78, "HISS": 0.8, "HSE06, relaxed": 0.76}, "barrier_eV": {"r²SCAN": 1.66, "HSE06": 1.67, "DD-PBE0": 1.69, "HISS": 1.76, "HSE06, relaxed": 1.66}, "barrier's_range_across_methods": {"eV": 0.1, "percent_of_their_mean": 6}, "zero-point_change_eV": 0.02, "rates": {"100 °C": {"prefactor_THz": 3.2, "log10_of_the_rate_per_second": {"r²SCAN": -9.9, "HSE06": -10.0, "DD-PBE0": -10.3, "HISS": -11.3, "HSE06, relaxed": -10.0}, "range_in_decades": 1.4, "H's_rate_over_D's": 1.1}, "250 °C": {"prefactor_THz": 4.1, "log10_of_the_rate_per_second": {"r²SCAN": -3.4, "HSE06": -3.4, "DD-PBE0": -3.6, "HISS": -4.4, "HSE06, relaxed": -3.4}, "range_in_decades": 1.0, "H's_rate_over_D's": 1.1}, "400 °C": {"prefactor_THz": 4.8, "log10_of_the_rate_per_second": {"r²SCAN": 0.3, "HSE06": 0.2, "DD-PBE0": 0.0, "HISS": -0.5, "HSE06, relaxed": 0.2}, "range_in_decades": 0.8, "H's_rate_over_D's": 1.2}}}]}], "note_on_the_runs": "A run of rough relaxations has up to four, with the time of all and the steps of the longest.", "run_times": ["rough r²SCAN relaxations of a search, in our DFT code, 9 runs (154 atoms): 332 to 1,664 s each on 4 vCPUs (AMD EPYC, Intel Xeon).", "rough r²SCAN bands, with their saddles and descents, in our DFT code, 26 runs (154 atoms): 202 to 7,894 s each on 4 vCPUs (AMD EPYC, Intel Xeon).", "r²SCAN saddle search and single point, in our DFT code, 3 runs (154 atoms): 174 to 401 s each on 8 vCPUs (AMD EPYC, Intel Xeon).", "single points in HSE06, DD-PBE0, HISS, with the search for lower states, in our DFT code, 6 runs (154 atoms): 37 to 80 s each on one H100.", "HSE06 saddle search and single point, in our DFT code, 3 runs (154 atoms): 31 to 35 s each on one H100.", "r²SCAN relaxation and single point, in our DFT code, 3 runs (154 atoms): 138 to 193 s each on 8 vCPUs (AMD EPYC).", "HSE06 relaxation and single point, in our DFT code, 3 runs (154 atoms): 21 to 28 s each on one H100.", "the whole cell's rough r²SCAN force constants, by finite differences, in our DFT code, 4 runs (154 atoms): 149 to 203 s each on one H100."]}